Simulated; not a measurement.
{"formula": "Li5Rh3O8", "space_group": "P-1", "property": "Bader charges", "method": {"name": "r²SCAN, with Bader's analysis of the density", "program": "our DFT code", "known_error": "In our tests on over 100 crystals, our DFT code's and VASP's mean charges of an element differed by 0.01 e in the median, and by about 0.3 e at most, in perchlorates, where our DFT code's match a calculation with all the electrons."}, "notes": ["Sites are numbered by element in the order of the structure's list, and are given only where an element's atoms differ by 0.05 e or more.", "A Bader charge is not an oxidation state: in a salt it's usually smaller, and in an alloy it also counts how the atoms share the space.", "Our own script averages the atoms' charges, and gives any maximum of the density on a bond between two like atoms of a non-metal or metalloid to those atoms.", "The remaining notes are on the crystal's structure and ground state.", "r²SCAN can choose the wrong magnetic order, or give one to a crystal that really has none."], "caution": "The crystal's structure or ground state is in some doubt; see the notes after the results.", "values": {"mean_charges_e": {"Li": 0.91, "Rh": 1.48, "O": -1.12}, "charges_of_unlike_sites_e": {"O1": -1.14, "O2": -1.11, "O3": -1.16, "O4": -1.08}, "mean_basin_volumes_Å3": {"Li": 3.0, "Rh": 10.9, "O": 12.2}}, "structure": {"cell": {"a": 5.047, "b": 5.116, "c": 5.984, "alpha": 89.84, "beta": 72.53, "gamma": 80.18}, "sites": [["Li", "1a", 0, 0, 0], ["Li", "2i", 0.4957, 0.2388, 0.8826], ["Li", "2i", 0.4962, 0.76, 0.6326], ["Rh", "1b", 0, 0, 0.5], ["Rh", "2i", 0.0003, 0.5002, 0.2452], ["O", "2i", 0.2307, 0.1342, 0.6802], ["O", "2i", 0.2354, 0.607, 0.9399], ["O", "2i", 0.2341, 0.1325, 0.2016], ["O", "2i", 0.2324, 0.6248, 0.4415]], "relaxed_in": "r²SCAN", "starting_structure": "a guess, made by putting other elements into another crystal's structure, and relaxing or resizing it with learned potentials"}, "ground_state": {"method": "r²SCAN", "program": "our DFT code", "energy_above_hull_meV_per_atom": 0, "magnetic_order": "ferromagnetic"}, "notes_on_the_results": {"notes": ["The remaining notes are on the crystal's structure and ground state.", "Without a U, the gap in r²SCAN of a compound with moments on an open d shell can be several times too narrow.", "The ground state leaves out spin–orbit coupling, which is strong on Rh, and can change or remove the moments, and with them the order and any gap."]}, "run_times": {"this_property": ["Our DFT code, r²SCAN single point with Bader charges (16 atoms, 672 k-points, spin-polarised): 49 s on 16 vCPUs (AMD EPYC)."]}}